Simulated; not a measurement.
{"formula": "RaMn2Sb2", "space_group": "I4/mmm", "property": "orbital make-up of the electronic states", "method": {"name": "r²SCAN+rVV10, with Löwdin's projections of the states", "program": "our DFT code", "known_error": "In our tests on 61 crystals, our DFT code and VASP agreed within 0.05 eV on a centre and 1 point on a share nine times in ten, but another choice of orbitals often changes a share by 10 to 60% of itself, and typically moves a centre by 0.1 eV, or by 0.3 for an early metal's d and 0.7 for a metal's p."}, "notes": ["Our DFT code projects the states on free atoms' orbitals, made orthogonal by Löwdin's method, and our own script averages over energy, so counts and shares are approximate.", "A shell's centre is the mean energy of the middle 80% of its filled states, over all its element's atoms, and its marks are the means around their 10% and 90% points. Its count includes its share of the bonds, so a formally empty shell has one too.", "Energies are from the valence-band top, and states are counted down to −12 eV, or −17 for Sb 5s and Sb 5p. A shell may have gaps between its marks, so its centre is a mean and needn't be a level. Weight in a distant band can pull a mark far out, and the centre too.", "The shares of the highest filled and the lowest empty state are means over any states that are degenerate with them. Those within 0.3 eV can differ, since a flatter band nearby can outweigh that state.", "The rest of the states lies in shells that aren't named, such as most elements' outer s, or in no orbital, as between the atoms. Most metals' empty p shells aren't projected on, so their neighbours' counts and shares take in part of that weight.", "The empty d shell of Ra is projected on for the shares, and not for the counts.", "The d shell of Ra is wide enough to take in part of the neighbours' states, so its weight in the filled states can be too high.", "These states are calculated without spin–orbit coupling, which would split Sb 5p.", "The remaining notes are on the crystal's structure and ground state.", "Nearly all the compounds of Ra from which the hull is built are copies of like elements' compounds, so a missing competing phase is likelier than usual.", "Without a U, the gap in r²SCAN+rVV10 of a compound with moments on an open d shell can be several times too narrow.", "r²SCAN+rVV10 can choose the wrong magnetic order, or give one to a crystal that really has none."], "structure": {"cell": {"a": 4.445, "c": 14.51}, "sites": [["Ra", "2a", 0, 0, 0], ["Mn", "4d", 0, 0.5, 0.25], ["Sb", "4e", 0, 0, 0.361]], "relaxed_in": "r²SCAN+rVV10", "starting_structure": "a guess, made by putting other elements into another crystal's structure, with its cell estimated from like compounds, by learned potentials and a fit to DFT's volumes"}, "values": {"filled_shells": {"Mn 3d": {"electrons_per_atom": 5.5, "centre_eV": -3.27, "lower_mark_eV": -4.1, "upper_mark_eV": -1.3}, "Sb 5s": {"electrons_per_atom": 1.8, "centre_eV": -9.26, "lower_mark_eV": -10.0, "upper_mark_eV": -6.1}, "Sb 5p": {"electrons_per_atom": 4.6, "centre_eV": -2.37, "lower_mark_eV": -4.3, "upper_mark_eV": -0.7}}, "shares_within_0.3_eV_of_the_valence_band_top_percent": {"Sb 5p": 55, "Mn 3d": 36, "Ra 6d": 6, "the rest": 3}, "shares_within_0.3_eV_of_the_conduction_band_bottom_percent": {"Mn 3d": 51, "Ra 6d": 29, "Sb 5p": 3, "Sb 5s": 1, "the rest": 16}, "shares_of_the_highest_filled_state_percent": {"Sb 5p": 48, "Mn 3d": 47, "Ra 6d": 3, "the rest": 2}, "shares_of_the_lowest_empty_state_percent": {"Ra 6d": 49, "Mn 3d": 33, "Sb 5p": 1, "the rest": 17}}, "ground_state": {"method": "r²SCAN+rVV10", "program": "our DFT code", "energy_above_hull_meV_per_atom": 0, "magnetic_order": "antiferromagnetic"}, "run_times": {"this_property": ["Our DFT code, r²SCAN+rVV10 single point with density of states, 2 runs (5 atoms, 7×7×7 k-mesh, 13×13×13 k-mesh for the density of states, spin-polarised): 28 to 34 s each on 16 vCPUs (AMD EPYC).", "Of these, the runs added for the analysis of the shells (methods run: r²SCAN+rVV10) used 9.1 vCPU-minutes.", "Of these, the runs added for the analysis of the band edges (methods run: r²SCAN+rVV10) used 7.5 vCPU-minutes.", "A calculation may also rest on runs that weren't added for it."]}}